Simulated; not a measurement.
{"series": "O replaced by 2 X (1.6 per nm², or 1/3 for each (1×1) cell of the unreconstructed face), on bare rutile SnO₂(110)", "what_changes": "the halogen X", "about": "These values are gathered from the members' own records, and the series may have further members that aren't given here. A pair of members is compared in the methods that have both. The methods disagree on it if two put it in opposite orders, each by more than any stated margin, and it's otherwise too close to tell if one is within that margin. Signs are counted likewise. A percentage is null where the mean size is within the margin. Agreement between methods doesn't show that they're right.", "quantities": [{"quantity": "the mean energy of O(surface) + 2 HX(g) → 2 X(surface) + H₂O(g), in eV", "methods_and_checks": ["r²SCAN+rVV10, on the lowest structures that a search on learned potentials and DFT's relaxations found. A mean or a change counts from the starting surface. RPBE, rev-vdW-DF2 and HSE06 are single points on the r²SCAN+rVV10 structures and lattice, and of those only rev-vdW-DF2 has dispersion. The cell keeps the untreated lattice, so a modified layer can be strained. Energies have no zero-point, thermal or spin–orbit terms, and none is a barrier. These values haven't been checked against measurements."], "members": [{"member": "F", "note": "The added atoms lie on the surface, and break none of its back bonds.", "r²SCAN+rVV10": -2.24, "RPBE": -1.55, "rev-vdW-DF2": -1.84, "HSE06": -1.97}, {"member": "Cl", "note": "The added atoms lie on the surface, and break none of its back bonds.", "r²SCAN+rVV10": -2.36, "RPBE": -1.33, "rev-vdW-DF2": -2.01, "HSE06": -2.04}, {"member": "Br", "note": "The added atoms lie on the surface, and break none of its back bonds.", "r²SCAN+rVV10": -2.56, "RPBE": -1.54, "rev-vdW-DF2": -2.24, "HSE06": -2.2}], "agreement": {"margin": 0.03, "all methods": {"on_each_member's_sign": {"agree": 3, "disagree": 0}, "on_each_pair's_order": {"agree": 1, "disagree": 1, "too_close_to_tell": 1}}, "RPBE against r²SCAN+rVV10": {"on_each_member's_sign": {"agree": 3, "disagree": 0}, "on_each_pair's_order": {"agree": 1, "disagree": 1, "too_close_to_tell": 1}, "mean_difference": 0.913, "mean_absolute_difference_as_percent_of_the_mean_size": 38.3, "mean_absolute_difference_in_changes_between_members_as_percent_of_their_mean_size": 106.2}, "rev-vdW-DF2 against r²SCAN+rVV10": {"on_each_member's_sign": {"agree": 3, "disagree": 0}, "on_each_pair's_order": {"agree": 3, "disagree": 0}, "mean_difference": 0.357, "mean_absolute_difference_as_percent_of_the_mean_size": 14.9, "mean_absolute_difference_in_changes_between_members_as_percent_of_their_mean_size": 25.0}, "HSE06 against r²SCAN+rVV10": {"on_each_member's_sign": {"agree": 3, "disagree": 0}, "on_each_pair's_order": {"agree": 3, "disagree": 0}, "mean_difference": 0.317, "mean_absolute_difference_as_percent_of_the_mean_size": 13.3, "mean_absolute_difference_in_changes_between_members_as_percent_of_their_mean_size": 28.1}}}, {"quantity": "the rise of the vacuum level over the slab's inside, in eV", "methods_and_checks": ["r²SCAN+rVV10, on the lowest structures that a search on learned potentials and DFT's relaxations found. A mean or a change counts from the starting surface. RPBE, rev-vdW-DF2 and HSE06 are single points on the r²SCAN+rVV10 structures and lattice, and of those only rev-vdW-DF2 has dispersion. The cell keeps the untreated lattice, so a modified layer can be strained. Energies have no zero-point, thermal or spin–orbit terms, and none is a barrier. These values haven't been checked against measurements."], "members": [{"member": "F", "r²SCAN+rVV10": 0.58, "RPBE": 0.61, "rev-vdW-DF2": 0.6, "HSE06": 0.6}, {"member": "Cl", "r²SCAN+rVV10": 0.28, "RPBE": 0.33, "rev-vdW-DF2": 0.27, "HSE06": 0.27}, {"member": "Br", "r²SCAN+rVV10": 0.11, "RPBE": 0.15, "rev-vdW-DF2": 0.06, "HSE06": 0.09}], "agreement": {"margin": 0.03, "all methods": {"on_each_member's_sign": {"agree": 3, "disagree": 0}, "on_each_pair's_order": {"agree": 3, "disagree": 0}}, "RPBE against r²SCAN+rVV10": {"on_each_member's_sign": {"agree": 3, "disagree": 0}, "on_each_pair's_order": {"agree": 3, "disagree": 0}, "mean_difference": 0.04, "mean_absolute_difference_as_percent_of_the_mean_size": 12.4, "mean_absolute_difference_in_changes_between_members_as_percent_of_their_mean_size": 4.3}, "rev-vdW-DF2 against r²SCAN+rVV10": {"on_each_member's_sign": {"agree": 3, "disagree": 0}, "on_each_pair's_order": {"agree": 3, "disagree": 0}, "mean_difference": -0.0133, "mean_absolute_difference_as_percent_of_the_mean_size": 8.2, "mean_absolute_difference_in_changes_between_members_as_percent_of_their_mean_size": 14.9}, "HSE06 against r²SCAN+rVV10": {"on_each_member's_sign": {"agree": 3, "disagree": 0}, "on_each_pair's_order": {"agree": 3, "disagree": 0}, "mean_difference": -0.00333, "mean_absolute_difference_as_percent_of_the_mean_size": 5.2, "mean_absolute_difference_in_changes_between_members_as_percent_of_their_mean_size": 8.5}}}]}